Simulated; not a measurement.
{"material": "amorphous Si₄₄Y₃₄Mg₁₂La₁₀ oxide", "family": "silicate, aluminate and oxynitride glasses", "design": {"Al": 0, "Mg": 12, "Sr": 0, "La": 10, "Y": 34, "Sc": 0, "Ta": 0, "Ti": 0, "nitrogen": 0}, "nominal_atomic_percent": {"Si": 16.54, "Y": 12.78, "Mg": 4.51, "La": 3.76, "O": 62.41}, "method": "One small cell of this glass, which a learned potential quenched from the melt. r²SCAN in the DFT code relaxed the atoms without spin, in a cell whose volume the potential had set, and HSE06 was run on the result. A gap lies between a cell's highest filled and lowest empty levels at Γ, so tail and defect states count. The formation energy is from the elements' crystals and O₂ and N₂ molecules, with no correction. The quench is many orders of magnitude faster than any real melt's, and the glass has no hydrogen or pores, so a deposited film may be denser or lighter. This composition may crystallise or unmix when it is really melted.", "check_against_measurements": "None of these values has been checked against measurements.", "atoms_in_the_cell": {"La": 3, "Mg": 4, "O": 51, "Si": 13, "Y": 11}, "shows_crystalline_order": false, "formation_energy_ev_per_atom": -3.336, "r2scan_gap_ev": 4.651, "hse06_gap_ev": 5.721, "relaxation": {"converged": true, "steps": 8, "energy_change_ev": -0.149, "largest_force_left_ev_per_angstrom": 0.05}, "structure_from_the_learned_potential": {"cubic_cell_side_angstrom": 10.361, "positions_angstrom": {"La": [[7.816, 0.752, 1.195], [0.563, 8.199, 1.191], [8.36, 3.117, 4.807]], "Mg": [[1.662, 1.233, 6.456], [1.527, 7.666, 4.471], [7.203, 2.851, 8.972], [5.279, 0.677, 8.766]], "O": [[7.134, 7.311, 8.289], [3.334, 4.88, 1.602], [2.191, 9.656, 0.08], [2.792, 3.446, 9.746], [0.408, 3.958, 3.304], [0.648, 2.518, 7.597], [0.446, 6.596, 3.165], [8.35, 0.651, 5.984], [3.363, 5.92, 9.421], [3.459, 3.7, 6.977], [8.661, 1.501, 3.11], [4.476, 6.51, 7.093], [7.089, 8.62, 0.445], [9.83, 7.997, 7.974], [7.227, 0.87, 9.235], [9.972, 3.152, 9.832], [5.509, 3.196, 2.492], [1.72, 5.721, 5.174], [6.738, 5.209, 6.089], [0.393, 8.753, 5.604], [3.4, 8.197, 4.027], [1.357, 2.029, 1.792], [8.474, 3.674, 7.672], [8.302, 7.891, 5.243], [5.239, 2.764, 8.76], [5.695, 7.647, 5.295], [2.937, 10.337, 5.4], [4.447, 9.008, 8.934], [6.193, 1.97, 5.313], [8.848, 8.994, 2.387], [4.562, 0.49, 0.33], [4.64, 5.418, 4.575], [1.349, 9.438, 3.23], [9.659, 10.117, 10.292], [1.093, 5.559, 0.418], [7.402, 3.39, 0.518], [3.122, 1.35, 8.179], [2.798, 2.857, 3.754], [2.101, 7.875, 7.274], [0.19, 5.153, 7.953], [0.619, 1.639, 4.589], [5.88, 10.2, 6.928], [9.504, 5.156, 5.16], [5.956, 5.585, 1.159], [8.845, 6.725, 1.104], [6.768, 7.575, 2.936], [0.854, 10.237, 7.711], [4.185, 8.067, 0.944], [6.67, 9.84, 4.384], [3.743, 0.383, 2.889], [7.86, 4.44, 2.774]], "Si": [[1.261, 2.496, 3.351], [6.758, 0.493, 5.722], [3.669, 2.871, 8.382], [3.803, 9.412, 0.077], [6.609, 4.176, 1.736], [0.439, 5.364, 4.229], [7.854, 7.871, 1.677], [2.601, 5.0, 0.171], [6.972, 8.224, 4.463], [10.025, 3.623, 8.243], [5.435, 6.096, 5.845], [2.884, 9.792, 3.822], [0.698, 8.729, 7.191]], "Y": [[0.956, 1.098, 9.568], [4.46, 6.575, 2.596], [4.083, 8.811, 6.66], [9.604, 10.118, 4.274], [8.128, 9.244, 8.758], [3.696, 2.147, 1.66], [2.293, 5.649, 7.358], [5.417, 6.957, 9.567], [4.503, 3.274, 4.896], [9.596, 4.591, 1.203], [8.621, 6.241, 6.948]]}}, "structure_relaxed_by_dft": {"cubic_cell_side_angstrom": 10.361, "positions_angstrom": {"La": [[7.551, 0.719, 1.284], [0.58, 8.273, 1.15], [8.415, 3.08, 4.734]], "Mg": [[1.607, 1.211, 6.459], [1.514, 7.662, 4.432], [7.218, 2.817, 8.973], [5.322, 0.666, 8.745]], "O": [[7.143, 7.285, 8.313], [3.352, 4.837, 1.619], [2.248, 9.762, 0.108], [2.822, 3.375, 9.791], [0.401, 3.957, 3.327], [0.591, 2.486, 7.606], [0.442, 6.573, 3.151], [8.333, 0.699, 5.919], [3.418, 5.841, 9.427], [3.44, 3.715, 7.022], [8.653, 1.467, 3.059], [4.455, 6.575, 7.068], [7.05, 8.572, 0.461], [9.816, 7.954, 7.912], [7.266, 0.82, 9.263], [9.997, 3.16, 9.85], [5.525, 3.192, 2.49], [1.685, 5.747, 5.199], [6.693, 5.232, 6.113], [0.445, 8.784, 5.59], [3.385, 8.197, 3.998], [1.381, 2.044, 1.84], [8.468, 3.741, 7.735], [8.329, 7.953, 5.192], [5.253, 2.721, 8.714], [5.719, 7.703, 5.312], [2.902, 10.326, 5.384], [4.488, 9.041, 8.959], [6.193, 2.007, 5.243], [8.819, 8.975, 2.374], [4.671, 0.51, 0.36], [4.638, 5.47, 4.571], [1.34, 9.445, 3.203], [9.719, 10.0, 10.309], [1.135, 5.509, 0.402], [7.378, 3.353, 0.513], [3.119, 1.325, 8.157], [2.802, 2.852, 3.819], [2.106, 7.922, 7.33], [0.231, 5.135, 7.957], [0.588, 1.649, 4.608], [5.85, 10.267, 6.857], [9.491, 5.159, 5.178], [5.964, 5.577, 1.145], [8.841, 6.712, 1.057], [6.755, 7.546, 2.933], [0.783, 10.232, 7.729], [4.159, 8.084, 0.958], [6.692, 9.864, 4.316], [3.736, 0.368, 2.872], [7.874, 4.443, 2.748]], "Si": [[1.267, 2.504, 3.391], [6.744, 0.531, 5.653], [3.676, 2.834, 8.391], [3.849, 9.461, 0.105], [6.623, 4.166, 1.726], [0.419, 5.377, 4.246], [7.853, 7.832, 1.675], [2.637, 4.951, 0.179], [6.983, 8.248, 4.435], [10.024, 3.632, 8.259], [5.431, 6.156, 5.837], [2.874, 9.786, 3.806], [0.682, 8.724, 7.181]], "Y": [[0.918, 1.107, 9.57], [4.452, 6.561, 2.581], [4.069, 8.863, 6.668], [9.577, 10.07, 4.249], [8.184, 9.198, 8.821], [3.678, 2.166, 1.681], [2.304, 5.697, 7.378], [5.432, 6.959, 9.573], [4.508, 3.327, 4.952], [9.637, 4.589, 1.209], [8.597, 6.188, 6.984]]}}, "run_times": ["a learned potential's quench at 7 K/ps in LAMMPS, 4 melts to a run, 4 runs (399 atoms): 2,665 to 2,715 s each on 4 vCPUs (Intel Xeon).", "a learned potential's quench of 6 small cells in LAMMPS (82 atoms): 289 s on 4 vCPUs (AMD EPYC).", "r²SCAN relaxation, 6 runs (77 to 83 atoms): 35 to 70 s each on 16 vCPUs (Intel Xeon).", "r²SCAN single point, 6 runs (77 to 83 atoms): 8 to 15 s each on 16 vCPUs (AMD EPYC, Intel Xeon).", "HSE06 single point, 6 runs (77 to 83 atoms): 12 to 53 s each on 16 vCPUs (AMD EPYC, Intel Xeon)."]}